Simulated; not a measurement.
{"material": "Fm-3m Co(100) on I-42d AgAlS₂(103)", "family": "metals on semiconductors and insulators", "design": {"substrate": "AgAlS2", "film": "Co Fm-3m", "fit": 1}, "method": "One abrupt interface between two stoichiometric slabs in vacuum, at 0 K, with the film strained to the substrate. Indices are on the axes of each space group's standard setting. Each crystal was relaxed beforehand in r²SCAN+rVV10 in VASP. The learned potential PET-MAD ranked its faces and endings, and with D3 chose the arrangement, and but for magnetic metals and some other magnets set the film's thinning and inner displacements and each slab's far face, which DFT holds as they are. r²SCAN+rVV10 in our DFT code (PAW, 480 eV, dipole correction) relaxed up to 6 Å on each side of the interface, and the same atoms of each slab alone, for up to three pairs of endings. The values are those of the pair with the highest work of separation less the cost of its two cuts, which is the potential's less what the bare slabs gain in DFT. Band edges are those of the unstrained bulk crystals in HSE06, plus any spin–orbit shift from r²SCAN in VASP, lined up by the atoms' potentials in each slab's middle, and followed to the interface along any field there.", "check_against_measurements": {"summary": "The barriers were compared with published measurements on 249 pairs, whatever face was measured and with a pair's two barriers related by its measured gap, and were 0.45 eV off for electrons and 0.53 for holes (root mean square), with the largest misses on wide gaps. Their differences between two substrates under one metal beat predicting none, though for electrons only narrowly without the gaps of over 5 eV, but those between two metals on one substrate didn't: they were 0.44 eV off against 0.38, though 70% of those measured at 0.2 eV or more had the right sign. The works were compared with those of 62 pairs, mostly from liquid drops on ceramics or glass and then raised by 28% (the median by which the solid metals' calculated surface energies exceed their liquids' measured surface tensions), and were 0.76 J/m² too high on average, most of all on nitrides, SiC and diamond, and their differences were worse than predicting none (1.04 against 0.54 J/m²). The dipole is unchecked. Where two metals' barriers were calculated to differ by 0.65 eV or more, the measured difference was typically a third of that, so a ranking of metals is the calculation's, and may not hold in real contacts. The 25 electron barriers that were calculated at 0.6 eV or less, with 1.5 eV or more for holes, were 0.5 eV too low on average. About a fifth of the library was added after this comparison: most of its magnets, ordered alloys and semimetals, every crystal of over 24 atoms, and those with Pr, Nd or a noble gas. Eleven electron barriers with those metals, seven of them Cr's, were then 0.77 eV off, or 0.43 without Cr on BN, which was 2.2 eV too low. Three more were stopped unfinished.", "properties": {"electron barrier": {"bar": "missed, with an error in a change of substrate of 0.63 eV, against a bar of 0.40 and 1.31 for predicting no change", "least_change_taken_as_resolved": "0.65 eV"}, "hole barrier": {"bar": "missed, with an error in a change of substrate of 0.80 eV, against a bar of 0.40 and 1.71 for predicting no change", "least_change_taken_as_resolved": "0.8 eV"}}, "failed": {"a barrier's change between two metals on one substrate": "an error of 0.44 eV, against a bar of 0.40 and 0.38 for predicting no change", "work of separation": "an error in a change of 1.04 J/m², against a bar of 0.45 and 0.54 for predicting no change"}}, "warnings": ["Nothing tests how far the two crystals would react in time, or whether this interface could be grown. Other faces, endings or oxygen contents can give very different values."], "caution": "Some of these results are doubtful; see the notes after them.", "substrate": {"formula": "AgAlS2", "space_group": "I-42d", "lattice_lengths_A": [5.707, 5.707, 10.278], "face": "(103)", "cells_in_the_ending": 1, "outer_planes_before_relaxing": "S, Al at 0.5 Å, S at 0.9 Å, Al at 1.2 Å", "on_the_relaxed_bare_face": "each element's outermost atom lies at a depth of 0.0 Å for S, 1.2 Å for Al and 2.1 Å for Ag", "hse06_gap_eV": 3.19, "r2scan_rvv10_gap_without_spin_orbit_coupling_eV": 2.51, "spin_orbit_coupling_included": true, "bare_ionisation_energy_eV": 7.6, "bare_electron_affinity_eV": 4.4}, "film": {"formula": "Co", "space_group": "Fm-3m", "lattice_lengths_A": [3.502, 3.502, 3.502], "face": "(100)", "cells_in_the_ending": 1, "outer_planes_before_relaxing": "Co, Co at 1.8 Å", "note": "The lattice lengths are the unstrained crystal's, and the bare levels the strained film's.", "bare_work_function_eV": 4.43}, "fit": "9 cells of Co(100) on 1 of AgAlS₂(103), with [01-3] along [010], in 57.0 Å² and 119 atoms; the film is strained by +4.9% and −1.6% in the plane and −1.8% along its normal", "values": {"electron_barrier_eV": 1.56, "hole_barrier_eV": 1.63, "work_of_separation_J_per_m2": 1.83, "shortest_distance_across_A": 2.21, "interface_dipole_eV": -1.53}, "standard_errors": {"work_of_separation_J_per_m2": 0.01, "electron_barrier_eV": 0.34, "hole_barrier_eV": 0.34, "interface_dipole_eV": 0.6, "shortest_distance_across_A": 0.02}, "definitions": {"electron_barrier_eV": "The substrate's conduction edge less the Fermi level.", "hole_barrier_eV": "The Fermi level less the substrate's valence edge.", "work_of_separation_J_per_m2": "The energy to part the interface into two relaxed slabs, with the film still strained.", "shortest_distance_across_A": "The shortest distance between an atom of the substrate and one of the film.", "interface_dipole_eV": "How far joining raises the film's levels against the substrate's, from where a common vacuum level puts them.", "standard_errors": "Rough allowances for tied endings, a field in a slab, charge in r²SCAN's bands or a semimetal's gap on the k-mesh. They aren't statistical, and leave out the method's own error."}, "search": ["the learned potential PET-MAD, with D3's dispersion, relaxed 32 placings of 2 pairs of endings, and has a work of separation of 2.78 J/m² for this one", "AgAlS₂ ends, before relaxing and in one cell of its face, in S, Al at 0.5 Å, S at 0.9 Å, Al at 1.2 Å", "the potential has no spin, and was given Ni in place of Co", "in the search, ferromagnetic Co kept its bulk's structure throughout"], "other_endings": ["in the same DFT with AgAlS₂ ending in Ag, S at 0.4 Å, AgS at 0.9 Å, Al at 1.5 Å, which ranks 0.03 J/m² behind: electron barrier 0.88 eV, hole barrier 2.31 eV, dipole −0.33 eV and work of separation 1.81 J/m², with a bare ionisation energy of 7.07 eV for AgAlS₂ and Co–S nearest across (its joined cell's furthest atom, of Ag, moved 1.38 Å; less sure, for a rearranged joined cell)", "another pair of endings ties with the first, in this ranking or in the potential's alone, so its values could have come first"], "bonding": "shortest distance across 2.21 Å (Co–S, the film's atom first); contacts within 1.17 times their covalent radii and 0.7 Å of both atoms' shortest: Co–S 14.0 per nm² at 2.21–2.48 Å, Co–Al 14.0 per nm² at 2.44–2.61 Å, Co–Ag 5.3 per nm² at 2.59–2.84 Å", "structure": {"cell_A": [[5.708, 0.0, 0.0], [-2.854, 9.985, 0.0], [0.0, 0.0, 44.8]], "symbols": "Ag S Ag S Al S Al S Ag S Ag S Al S Al S Ag S Ag S Al S Al S Ag S Ag S Al S Al S Ag S Ag S Al S Al S Ag S Ag S Al S Al S Ag S Ag S Al S Al S Co Co Co Co Co Co Co Co Co Co Co Co Co Co Co Co Co Co Co Co Co Co Co Co Co Co Co Co Co Co Co Co Co Co Co Co Co Co Co Co Co Co Co Co Co Co Co Co Co Co Co Co Co Co Co Co Co Co Co Co Co Co Co", "substrate_atoms": 56, "positions_from_the_learned_potential_A": [[3.0, 3.99, 7.39], [4.8, 2.63, 6.72], [3.39, 0.79, 7.7], [1.42, 8.48, 7.15], [0.47, 7.1, 8.44], [1.15, 4.98, 8.51], [-0.05, 3.0, 8.7], [1.4, 1.32, 9.25], [2.61, 9.2, 9.25], [-1.19, 7.44, 9.88], [2.96, 5.45, 10.3], [4.31, 3.33, 10.52], [2.82, 1.69, 10.96], [1.21, 9.81, 11.35], [0.0, 7.96, 11.74], [1.43, 6.27, 12.22], [-0.0, 4.16, 12.46], [1.68, 2.28, 12.82], [-0.0, 0.4, 13.19], [-1.43, 8.28, 13.43], [2.85, 6.61, 13.92], [4.03, 4.73, 14.29], [2.85, 2.84, 14.66], [4.28, 1.17, 15.16], [-0.0, 9.06, 15.39], [1.68, 7.17, 15.76], [-0.0, 5.29, 16.13], [1.43, 3.19, 16.37], [0.0, 1.52, 16.86], [-1.68, 9.62, 17.23], [2.85, 7.74, 17.6], [-1.43, 6.07, 18.09], [2.85, 3.97, 18.33], [4.53, 2.08, 18.7], [2.85, 0.2, 19.06], [1.43, 8.08, 19.3], [0.0, 6.41, 19.8], [1.18, 4.53, 20.17], [-0.0, 2.64, 20.53], [1.43, 0.98, 21.03], [2.91, 8.82, 21.3], [-1.16, 6.92, 21.7], [2.87, 4.97, 22.01], [4.41, 3.01, 22.33], [2.92, 1.4, 22.63], [1.1, 9.41, 23.02], [0.02, 7.49, 23.54], [1.71, 6.11, 24.03], [0.96, 4.45, 25.69], [1.5, 2.02, 24.25], [-2.47, 9.7, 24.29], [-1.16, 7.86, 25.47], [2.53, 6.86, 26.07], [3.67, 3.65, 26.46], [2.18, 1.34, 26.22], [4.51, 0.2, 26.48], [0.83, 6.34, 38.08], [2.57, 6.89, 36.36], [0.83, 6.34, 34.64], [2.57, 6.89, 32.92], [0.83, 6.34, 31.2], [2.57, 6.89, 29.48], [0.83, 6.34, 27.76], [-0.12, 9.67, 38.08], [4.47, 0.24, 36.36], [-0.12, 9.67, 34.64], [4.47, 0.24, 32.92], [-0.12, 9.67, 31.2], [4.47, 0.24, 29.48], [-0.12, 9.67, 27.76], [2.1, 8.56, 38.08], [-1.87, 9.11, 36.36], [2.1, 8.56, 34.64], [-1.87, 9.11, 32.92], [2.1, 8.56, 31.2], [-1.87, 9.11, 29.48], [2.1, 8.56, 27.76], [-1.39, 7.45, 38.08], [0.35, 8.0, 36.36], [-1.39, 7.45, 34.64], [0.35, 8.0, 32.92], [-1.39, 7.45, 31.2], [0.35, 8.0, 29.48], [-1.39, 7.45, 27.76], [1.78, 3.01, 38.08], [3.52, 3.57, 36.36], [1.78, 3.01, 34.64], [3.52, 3.57, 32.92], [1.78, 3.01, 31.2], [3.52, 3.57, 29.48], [1.78, 3.01, 27.76], [4.0, 1.9, 38.08], [0.03, 2.46, 36.36], [4.0, 1.9, 34.64], [0.03, 2.46, 32.92], [4.0, 1.9, 31.2], [0.03, 2.46, 29.48], [4.0, 1.9, 27.76], [0.51, 0.79, 38.08], [2.25, 1.35, 36.36], [0.51, 0.79, 34.64], [2.25, 1.35, 32.92], [0.51, 0.79, 31.2], [2.25, 1.35, 29.48], [0.51, 0.79, 27.76], [3.05, 5.23, 38.08], [-0.92, 5.78, 36.36], [3.05, 5.23, 34.64], [-0.92, 5.78, 32.92], [3.05, 5.23, 31.2], [-0.92, 5.78, 29.48], [3.05, 5.23, 27.76], [-0.44, 4.12, 38.08], [1.3, 4.67, 36.36], [-0.44, 4.12, 34.64], [1.3, 4.67, 32.92], [-0.44, 4.12, 31.2], [1.3, 4.67, 29.48], [-0.44, 4.12, 27.76]], "relaxed_positions_A": [[3.0, 3.99, 7.39], [4.8, 2.63, 6.72], [3.39, 0.79, 7.7], [1.42, 8.48, 7.15], [0.47, 7.1, 8.44], [1.15, 4.98, 8.51], [-0.05, 3.0, 8.7], [1.4, 1.32, 9.25], [2.61, 9.2, 9.25], [-1.19, 7.44, 9.88], [2.96, 5.45, 10.3], [4.31, 3.33, 10.52], [2.82, 1.69, 10.96], [1.21, 9.81, 11.35], [0.0, 7.96, 11.74], [1.43, 6.27, 12.22], [0.0, 4.16, 12.46], [1.68, 2.28, 12.82], [0.0, 0.4, 13.19], [-1.43, 8.28, 13.43], [2.85, 6.61, 13.92], [4.03, 4.73, 14.29], [2.85, 2.84, 14.66], [4.28, 1.17, 15.16], [0.0, 9.06, 15.39], [1.68, 7.17, 15.76], [0.0, 5.29, 16.13], [1.43, 3.19, 16.37], [0.0, 1.52, 16.86], [-1.68, 9.62, 17.23], [2.85, 7.74, 17.6], [-1.43, 6.07, 18.09], [2.85, 3.97, 18.33], [4.53, 2.08, 18.7], [2.85, 0.2, 19.06], [1.43, 8.08, 19.3], [0.0, 6.41, 19.8], [1.18, 4.53, 20.17], [0.0, 2.64, 20.53], [1.43, 0.98, 21.03], [2.95, 8.81, 21.26], [-1.17, 6.9, 21.68], [2.87, 4.95, 21.99], [4.42, 3.01, 22.34], [2.92, 1.42, 22.63], [1.1, 9.42, 22.93], [0.05, 7.5, 23.48], [1.68, 6.06, 24.02], [0.92, 4.38, 25.71], [1.49, 2.04, 24.26], [-2.52, 9.77, 24.22], [-1.17, 7.94, 25.35], [2.59, 6.86, 25.97], [3.83, 3.69, 26.3], [2.33, 1.45, 26.2], [4.49, 0.2, 26.39], [0.82, 6.33, 38.11], [2.56, 6.89, 36.39], [0.82, 6.33, 34.67], [2.56, 6.89, 32.95], [0.82, 6.35, 31.24], [2.58, 6.87, 29.49], [0.83, 6.29, 27.82], [-0.13, 9.66, 38.11], [4.47, 0.23, 36.39], [-0.13, 9.66, 34.67], [4.47, 0.23, 32.95], [-0.13, 9.66, 31.23], [4.45, 0.21, 29.55], [-0.15, 9.58, 27.81], [2.09, 8.55, 38.11], [-1.87, 9.1, 36.39], [2.09, 8.55, 34.67], [-1.87, 9.1, 32.95], [2.09, 8.54, 31.23], [-1.89, 9.08, 29.48], [2.07, 8.5, 27.83], [-1.4, 7.44, 38.11], [0.34, 8.0, 36.39], [-1.4, 7.44, 34.67], [0.34, 8.0, 32.95], [-1.4, 7.44, 31.24], [0.35, 7.97, 29.5], [-1.37, 7.42, 27.76], [1.77, 3.0, 38.11], [3.52, 3.56, 36.39], [1.77, 3.0, 34.67], [3.52, 3.56, 32.95], [1.77, 2.99, 31.24], [3.49, 3.58, 29.6], [1.73, 3.08, 27.92], [3.99, 1.89, 38.11], [0.03, 2.45, 36.39], [3.99, 1.89, 34.67], [0.03, 2.45, 32.95], [3.99, 1.89, 31.23], [0.02, 2.44, 29.53], [4.02, 1.96, 27.88], [0.5, 0.78, 38.11], [2.25, 1.34, 36.39], [0.5, 0.78, 34.67], [2.25, 1.34, 32.95], [0.51, 0.77, 31.23], [2.26, 1.32, 29.46], [0.5, 0.79, 27.84], [3.04, 5.22, 38.11], [-0.92, 5.78, 36.39], [3.04, 5.22, 34.67], [-0.92, 5.78, 32.95], [3.04, 5.25, 31.26], [-0.94, 5.79, 29.51], [3.01, 5.19, 27.78], [-0.45, 4.11, 38.11], [1.3, 4.67, 36.39], [-0.45, 4.11, 34.67], [1.3, 4.67, 32.95], [-0.45, 4.12, 31.25], [1.3, 4.71, 29.57], [-0.43, 4.12, 27.91]], "largest_force_eV_per_A": 0.068}, "notes_on_the_results": {"known_limit": "Against measurements of liquid metals on crystals with a gap, this method's works of separation did worse than predicting no change. They are those of ideal, clean faces, and can be many times the measured ones, above all on diamond, SiC and nitrides. Our DFT code often warns that a k-mesh, which is shifted off Γ, lacks the crystal's symmetry. For 107 bulk crystals with that warning, the HSE06 gaps were within 0.1 eV of VASP's. Its effect on the slabs is untested. ", "warnings": ["The joined cell has rearranged, moving an atom of Ag in AgAlS₂ by 1.9 Å, and another search could end elsewhere.", "The crystals have begun to react or mix, and the values include that. These atoms have lost at least half of their shortest bonds to their own crystal, and are bonded to the other: 1 S of AgAlS₂ (from Al to Co)."]}, "run_times": ["structure search with the learned potential PET-MAD and D3 (119 atoms): 311 s on 16 vCPUs (AMD EPYC).", "r²SCAN+rVV10 potentials and edges of a bulk crystal in our DFT code (8 atoms): 5 s on 16 vCPUs (AMD EPYC).", "HSE06 band edges of a bulk crystal in our DFT code (8 atoms): 9 s on 16 vCPUs (AMD EPYC).", "r²SCAN+rVV10 relaxation of a slab in our DFT code, 6 runs (56 to 119 atoms): 49 to 4,094 s each on 16 vCPUs (AMD EPYC).", "r²SCAN+rVV10 single point of a slab in our DFT code, 2 runs (119 atoms): 484 to 604 s each on 60 vCPUs (Intel Xeon).", "r²SCAN+rVV10 single point of a slab in our DFT code, 3 runs (56 to 63 atoms): 41 to 225 s each on 16 vCPUs (AMD EPYC, Intel Xeon)."]}